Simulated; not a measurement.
{"material": "F-43m AlAs(110) on P4/nmm PrOBr(001)", "family": "junctions of semiconductors and insulators", "design": {"substrate": "PrOBr", "film": "AlAs", "fit": 1}, "method": "One abrupt interface between two stoichiometric slabs in vacuum, at 0 K, with the film strained to the substrate. Indices are on the axes of each space group's standard setting. Each crystal was relaxed beforehand in r²SCAN+rVV10 in VASP. The learned potential PET-MAD ranked its faces and endings, and with D3 chose the arrangement, and but for magnetic metals and some other magnets set the film's thinning and inner displacements and each slab's far face, which DFT holds as they are. r²SCAN+rVV10 in our DFT code (PAW, 480 eV, dipole correction) relaxed up to 6 Å on each side of the interface, and the same atoms of each slab alone, for up to three pairs of endings. The values are those of the pair with the highest work of separation less the cost of its two cuts, which is the potential's less what the bare slabs gain in DFT. Band edges are those of the unstrained bulk crystals in HSE06, plus any spin–orbit shift from r²SCAN in VASP, lined up by the atoms' potentials in each slab's middle, and followed to the interface along any field there.", "check_against_measurements": {"summary": "The valence offsets were compared with published measurements on 103 pairs, whatever face was measured, and the conduction offsets on 40, many of them derived from measured gaps. They were 0.91 and 0.93 eV off (root mean square). Half of the valence offsets were within 0.38 eV, but 19 missed by over 1 eV, and the worst by 3.9 eV. Sorted afterwards, those with a face that is said to be made neutral by a partly filled plane, or with a warning of a field, did no better than predicting no change, and those with a gap of over 6 eV were about 1.2 eV off. The work and the dipole are unchecked. About a fifth of the library was added after this comparison: most of its magnets, ordered alloys and semimetals, every crystal of over 24 atoms, and those with Pr, Nd or a noble gas.", "properties": {"valence offset": {"bar": "missed, with a mean error in a change of 0.92 eV, against a bar of 0.35 and 1.76 for predicting no change", "least_change_taken_as_resolved": "0.95 eV"}, "conduction offset": {"bar": "missed, with a mean error in a change of 0.70 eV, against a bar of 0.35 and 1.42 for predicting no change", "least_change_taken_as_resolved": "0.95 eV"}}}, "known_limit": "Our DFT code often warns that a k-mesh, which is shifted off Γ, lacks the crystal's symmetry. For 107 bulk crystals with that warning, the HSE06 gaps were within 0.1 eV of VASP's. Its effect on the slabs is untested.", "warnings": ["The 4f electrons of Pr are held in the core, as for a trivalent atom, by pslibrary's PAW files with an added f projector that was set by agreement with VASP.", "In real PrOBr, 4f levels can lie inside this gap, which may then be narrower by over 1 eV, with a higher valence edge, and neither code has them.", "Nothing tests how far the two crystals would react in time, or whether this interface could be grown. Other faces, endings or oxygen contents can give very different values."], "substrate": {"formula": "PrOBr", "space_group": "P4/nmm", "lattice_lengths_A": [4.102, 4.102, 7.367], "face": "(001)", "cells_in_the_ending": 1, "outer_planes_before_relaxing": "Br, Pr at 1.5 Å, O₂ at 2.7 Å", "on_the_relaxed_bare_face": "each element's outermost atom lies at a depth of 0.0 Å for Br, 1.6 Å for Pr and 2.8 Å for O", "hse06_gap_eV": 5.38, "r2scan_rvv10_gap_without_spin_orbit_coupling_eV": 4.8, "spin_orbit_coupling_included": true, "bare_ionisation_energy_eV": 7.69, "bare_electron_affinity_eV": 2.31}, "film": {"formula": "AlAs", "space_group": "F-43m", "lattice_lengths_A": [5.667, 5.667, 5.667], "face": "(110)", "cells_in_the_ending": 1, "outer_planes_before_relaxing": "AlAs, AlAs at 2.0 Å", "on_the_relaxed_bare_face": "each element's outermost atom lies at a depth of 0.0 Å for As and 0.7 Å for Al", "note": "The lattice lengths are the unstrained crystal's, and the bare levels the strained film's.", "hse06_gap_eV": 1.98, "r2scan_rvv10_gap_without_spin_orbit_coupling_eV": 1.76, "spin_orbit_coupling_included": true, "bare_ionisation_energy_eV": 5.73, "bare_electron_affinity_eV": 3.75}, "fit": "3 cells of AlAs(110) on 4 of PrOBr(001), with [001] along [110], in 67.3 Å² and 126 atoms; the film is strained by +2.4% and −3.5% in the plane and −0.2% along its normal", "values": {"valence_offset_eV": 2.04, "conduction_offset_eV": -1.36, "work_of_separation_J_per_m2": 0.17, "shortest_distance_across_A": 3.56, "interface_dipole_eV": 0.08, "alignment": "straddling (type I), with the lower conduction edge in AlAs and the higher valence edge in AlAs"}, "standard_errors": {}, "definitions": {"valence_offset_eV": "The film's valence edge less the substrate's.", "conduction_offset_eV": "The film's conduction edge less the substrate's.", "work_of_separation_J_per_m2": "The energy to part the interface into two relaxed slabs, with the film still strained.", "shortest_distance_across_A": "The shortest distance between an atom of the substrate and one of the film.", "interface_dipole_eV": "How far joining raises the film's levels against the substrate's, from where a common vacuum level puts them."}, "search": ["the learned potential PET-MAD, with D3's dispersion, relaxed 32 placings, and has a work of separation of 0.16 J/m² for this one", "PrOBr ends, before relaxing and in one cell of its face, in Br, Pr at 1.5 Å, O₂ at 2.7 Å", "AlAs ends, before relaxing and in one cell of its face, in AlAs, AlAs at 2.0 Å", "the potential has no spin, and was given La in place of Pr"], "other_endings": [], "bonding": "shortest distance across 3.56 Å (As–Br, the film's atom first); contacts within 1.17 times their covalent radii and 0.7 Å of both atoms' shortest: none", "structure": {"cell_A": [[4.102, 4.102, 0.0], [-8.205, 8.205, 0.0], [0.0, 0.0, 53.76]], "symbols": "Br Pr O O Pr Br Br Pr O O Pr Br Br Pr O O Pr Br Br Pr O O Pr Br Br Pr O O Pr Br Br Pr O O Pr Br Br Pr O O Pr Br Br Pr O O Pr Br Br Pr O O Pr Br Br Pr O O Pr Br Br Pr O O Pr Br Br Pr O O Pr Br Al As Al As Al As Al As Al As Al As Al As Al As Al As Al As Al As Al As Al As Al As Al As Al As Al As Al As Al As Al As Al As Al As Al As Al As Al As Al As Al As", "substrate_atoms": 72, "positions_from_the_learned_potential_A": [[-2.05, 4.1, 6.89], [-4.1, 6.15, 8.5], [-4.1, 4.1, 9.71], [-2.05, 6.15, 9.71], [-2.05, 4.1, 10.93], [-4.1, 6.15, 12.44], [-2.05, 4.1, 14.45], [-4.1, 6.15, 15.94], [-4.1, 4.1, 17.13], [-2.05, 6.15, 17.13], [-2.05, 4.1, 18.32], [-4.1, 6.15, 19.81], [-2.05, 4.1, 21.82], [-4.1, 6.15, 23.34], [-4.1, 4.1, 24.55], [-2.05, 6.15, 24.56], [-2.05, 4.1, 25.77], [-4.12, 6.13, 27.35], [-2.05, 8.21, 6.89], [-4.1, 10.25, 8.5], [-4.1, 8.21, 9.71], [-6.15, 6.15, 9.71], [-2.05, 8.21, 10.93], [-4.1, 10.26, 12.44], [-2.05, 8.2, 14.45], [-4.1, 10.26, 15.94], [-4.1, 8.2, 17.13], [-2.05, 10.26, 17.13], [-2.05, 8.2, 18.32], [-4.1, 10.26, 19.81], [-2.05, 8.2, 21.82], [-4.1, 10.25, 23.33], [-4.1, 8.2, 24.56], [-6.15, 6.15, 24.55], [-2.05, 8.21, 25.76], [-4.1, 10.31, 27.37], [-6.15, 8.21, 6.89], [0.0, 2.05, 8.5], [-8.2, 8.21, 9.71], [-6.15, 10.26, 9.71], [-6.15, 8.21, 10.93], [0.0, 2.05, 12.44], [-6.15, 8.2, 14.45], [0.0, 2.05, 15.94], [0.0, 0.0, 17.13], [2.05, 2.05, 17.13], [-6.15, 8.2, 18.32], [0.0, 2.05, 19.81], [-6.15, 8.2, 21.82], [-0.0, 2.05, 23.34], [-4.1, 12.3, 24.54], [-6.15, 10.25, 24.55], [-6.16, 8.2, 25.77], [-0.04, 2.01, 27.26], [2.05, 4.1, 6.89], [0.0, 6.15, 8.5], [0.01, 4.1, 9.71], [-2.05, 2.05, 9.71], [2.05, 4.1, 10.93], [0.0, 6.15, 12.44], [2.05, 4.1, 14.45], [0.0, 6.15, 15.94], [0.0, 4.1, 17.13], [-2.05, 2.05, 17.13], [2.05, 4.1, 18.32], [0.0, 6.15, 19.81], [2.05, 4.1, 21.82], [0.0, 6.15, 23.33], [-0.0, 4.11, 24.55], [2.05, 6.15, 24.54], [2.05, 4.1, 25.76], [0.05, 6.16, 27.37], [0.35, 5.1, 46.16], [-1.87, 5.61, 46.87], [-2.74, 4.73, 44.75], [1.67, 6.42, 44.63], [0.65, 5.39, 42.63], [-1.77, 5.71, 42.67], [-2.76, 4.72, 40.66], [1.67, 6.41, 40.66], [0.66, 5.41, 38.66], [-1.75, 5.73, 38.66], [-2.76, 4.72, 36.66], [1.67, 6.41, 36.66], [0.66, 5.4, 34.67], [-1.77, 5.71, 34.64], [-2.75, 4.74, 32.58], [1.69, 6.43, 32.68], [0.35, 5.13, 31.15], [-1.88, 5.59, 30.45], [-2.39, 7.83, 46.16], [-4.61, 8.35, 46.87], [-5.48, 7.47, 44.75], [-1.06, 9.15, 44.63], [-2.09, 8.13, 42.63], [-4.51, 8.44, 42.67], [-5.49, 7.46, 40.66], [-1.07, 9.15, 40.66], [-2.08, 8.14, 38.66], [-4.49, 8.46, 38.66], [-5.49, 7.46, 36.66], [-1.07, 9.15, 36.66], [-2.09, 8.13, 34.68], [-4.5, 8.45, 34.64], [-5.47, 7.46, 32.58], [-1.08, 9.13, 32.67], [-2.41, 7.82, 31.13], [-4.63, 8.34, 30.45], [-5.12, 10.57, 46.16], [0.86, 2.88, 46.87], [-0.01, 2.0, 44.75], [-3.8, 11.89, 44.63], [-4.82, 10.86, 42.63], [0.96, 2.97, 42.67], [-0.02, 1.99, 40.66], [-3.8, 11.88, 40.66], [-4.81, 10.88, 38.66], [0.98, 2.99, 38.66], [-0.02, 1.99, 36.66], [-3.8, 11.88, 36.66], [-4.82, 10.87, 34.67], [0.97, 2.98, 34.65], [0.01, 2.01, 32.56], [-3.78, 11.9, 32.68], [-5.1, 10.57, 31.15], [0.9, 2.92, 30.47]], "relaxed_positions_A": [[-2.05, 4.1, 6.89], [-4.1, 6.15, 8.5], [-4.1, 4.1, 9.71], [-2.05, 6.15, 9.71], [-2.05, 4.1, 10.93], [-4.1, 6.15, 12.44], [-2.05, 4.1, 14.45], [-4.1, 6.15, 15.94], [-4.1, 4.1, 17.13], [-2.05, 6.15, 17.13], [-2.05, 4.1, 18.32], [-4.1, 6.15, 19.81], [-2.05, 4.1, 21.82], [-4.1, 6.15, 23.33], [-4.1, 4.1, 24.5], [-2.05, 6.15, 24.51], [-2.05, 4.09, 25.69], [-4.12, 6.13, 27.27], [-2.05, 8.21, 6.89], [-4.1, 10.25, 8.5], [-4.1, 8.21, 9.71], [-6.15, 6.15, 9.71], [-2.05, 8.21, 10.93], [-4.1, 10.26, 12.44], [-2.05, 8.2, 14.45], [-4.1, 10.26, 15.94], [-4.1, 8.2, 17.13], [-2.05, 10.26, 17.13], [-2.05, 8.2, 18.32], [-4.1, 10.26, 19.81], [-2.05, 8.2, 21.82], [-4.1, 10.25, 23.31], [-4.1, 8.21, 24.52], [-6.16, 6.15, 24.5], [-2.05, 8.21, 25.69], [-4.1, 10.31, 27.3], [-6.15, 8.21, 6.89], [0.0, 2.05, 8.5], [-8.2, 8.21, 9.71], [-6.15, 10.26, 9.71], [-6.15, 8.21, 10.93], [0.0, 2.05, 12.44], [-6.15, 8.2, 14.45], [0.0, 2.05, 15.94], [0.0, 0.0, 17.13], [2.05, 2.05, 17.13], [-6.15, 8.2, 18.32], [0.0, 2.05, 19.81], [-6.15, 8.2, 21.82], [0.0, 2.05, 23.31], [-4.1, 12.3, 24.48], [-6.15, 10.25, 24.5], [-6.16, 8.2, 25.69], [-0.04, 2.01, 27.2], [2.05, 4.1, 6.89], [0.0, 6.15, 8.5], [0.01, 4.1, 9.71], [-2.05, 2.05, 9.71], [2.05, 4.1, 10.93], [0.0, 6.15, 12.44], [2.05, 4.1, 14.45], [0.0, 6.15, 15.94], [0.0, 4.1, 17.13], [-2.05, 2.05, 17.13], [2.05, 4.1, 18.32], [0.0, 6.15, 19.81], [2.05, 4.1, 21.82], [-0.0, 6.15, 23.31], [-0.0, 4.11, 24.5], [2.05, 6.15, 24.48], [2.05, 4.1, 25.67], [0.06, 6.15, 27.3], [0.34, 5.09, 46.21], [-1.87, 5.61, 46.91], [-2.75, 4.73, 44.8], [1.67, 6.41, 44.68], [0.65, 5.39, 42.68], [-1.77, 5.7, 42.72], [-2.76, 4.72, 40.7], [1.66, 6.41, 40.7], [0.66, 5.4, 38.7], [-1.76, 5.73, 38.7], [-2.76, 4.72, 36.7], [1.66, 6.41, 36.7], [0.65, 5.4, 34.72], [-1.77, 5.71, 34.69], [-2.75, 4.74, 32.63], [1.69, 6.43, 32.73], [0.37, 5.13, 31.19], [-1.87, 5.6, 30.51], [-2.39, 7.83, 46.21], [-4.61, 8.34, 46.91], [-5.48, 7.46, 44.8], [-1.06, 9.15, 44.68], [-2.09, 8.13, 42.68], [-4.51, 8.44, 42.72], [-5.5, 7.46, 40.7], [-1.07, 9.14, 40.7], [-2.08, 8.14, 38.7], [-4.49, 8.46, 38.7], [-5.5, 7.46, 36.7], [-1.07, 9.14, 36.7], [-2.09, 8.13, 34.73], [-4.5, 8.45, 34.69], [-5.48, 7.46, 32.63], [-1.07, 9.15, 32.72], [-2.39, 7.83, 31.19], [-4.62, 8.35, 30.51], [-5.13, 10.56, 46.21], [0.86, 2.87, 46.91], [-0.01, 1.99, 44.8], [-3.8, 11.88, 44.68], [-4.82, 10.86, 42.68], [0.96, 2.97, 42.72], [-0.03, 1.99, 40.7], [-3.81, 11.88, 40.7], [-4.81, 10.87, 38.7], [0.98, 2.99, 38.7], [-0.03, 1.99, 36.7], [-3.81, 11.88, 36.7], [-4.82, 10.87, 34.72], [0.97, 2.98, 34.69], [0.0, 2.01, 32.62], [-3.78, 11.9, 32.73], [-5.08, 10.59, 31.19], [0.9, 2.91, 30.52]], "largest_force_eV_per_A": 0.03}, "run_times": ["structure search with the learned potential PET-MAD and D3 (126 atoms): 226 s on 16 vCPUs (AMD EPYC).", "r²SCAN+rVV10 potentials and edges of a bulk crystal in our DFT code, 2 runs (2 to 6 atoms): 4 to 11 s each on 16 vCPUs (AMD EPYC).", "HSE06 band edges of a bulk crystal in our DFT code (6 atoms): 23 s on 16 vCPUs (AMD EPYC).", "HSE06 band edges of a bulk crystal in our DFT code (2 atoms): 6 s on 16 vCPUs (AMD EPYC).", "r²SCAN+rVV10 relaxation of a slab in our DFT code, 3 runs (54 to 126 atoms): 49 to 427 s each on 16 vCPUs (AMD EPYC, Intel Xeon).", "r²SCAN+rVV10 single point of a slab in our DFT code, 3 runs (54 to 126 atoms): 42 to 248 s each on 16 vCPUs (Intel Xeon)."]}